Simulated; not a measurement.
{"material": "I-42m Zr₃GeO₈(001) on Fd-3m C(100)", "family": "junctions of semiconductors and insulators", "design": {"substrate": "C", "film": "Zr3GeO8", "fit": 1}, "method": "One abrupt interface between two stoichiometric slabs in vacuum, at 0 K, with the film strained to the substrate. Indices are on the axes of each space group's standard setting. Each crystal was relaxed beforehand in r²SCAN+rVV10 in VASP. The learned potential PET-MAD ranked its faces and endings, and with D3 chose the arrangement, and but for magnetic metals and some other magnets set the film's thinning and inner displacements and each slab's far face, which DFT holds as they are. r²SCAN+rVV10 in our DFT code (PAW, 480 eV, dipole correction) relaxed up to 6 Å on each side of the interface, and the same atoms of each slab alone, for up to three pairs of endings. The values are those of the pair with the highest work of separation less the cost of its two cuts, which is the potential's less what the bare slabs gain in DFT. Band edges are those of the unstrained bulk crystals in HSE06, plus any spin–orbit shift from r²SCAN in VASP, lined up by the atoms' potentials in each slab's middle, and followed to the interface along any field there.", "check_against_measurements": {"summary": "The valence offsets were compared with published measurements on 103 pairs, whatever face was measured, and the conduction offsets on 40, many of them derived from measured gaps. They were 0.91 and 0.93 eV off (root mean square). Half of the valence offsets were within 0.38 eV, but 19 missed by over 1 eV, and the worst by 3.9 eV. Sorted afterwards, those with a face that is said to be made neutral by a partly filled plane, or with a warning of a field, did no better than predicting no change, and those with a gap of over 6 eV were about 1.2 eV off. The work and the dipole are unchecked. About a fifth of the library was added after this comparison: most of its magnets, ordered alloys and semimetals, every crystal of over 24 atoms, and those with Pr, Nd or a noble gas.", "properties": {"valence offset": {"bar": "missed, with a mean error in a change of 0.92 eV, against a bar of 0.35 and 1.76 for predicting no change", "least_change_taken_as_resolved": "0.95 eV"}, "conduction offset": {"bar": "missed, with a mean error in a change of 0.70 eV, against a bar of 0.35 and 1.42 for predicting no change", "least_change_taken_as_resolved": "0.95 eV"}}}, "known_limit": "Our DFT code often warns that a k-mesh, which is shifted off Γ, lacks the crystal's symmetry. For 107 bulk crystals with that warning, the HSE06 gaps were within 0.1 eV of VASP's. Its effect on the slabs is untested.", "warnings": ["Nothing tests how far the two crystals would react in time, or whether this interface could be grown. Other faces, endings or oxygen contents can give very different values."], "caution": "Some of these results are doubtful; see the notes after them.", "substrate": {"formula": "C", "space_group": "Fd-3m", "lattice_lengths_A": [3.559, 3.559, 3.559], "face": "(100)", "cells_in_the_ending": 1, "outer_planes_before_relaxing": "C, C at 0.9 Å, C at 1.8 Å, C at 2.7 Å", "hse06_gap_eV": 5.3, "r2scan_rvv10_gap_without_spin_orbit_coupling_eV": 4.34, "spin_orbit_coupling_included": false, "bare_ionisation_energy_eV": 6.67, "bare_electron_affinity_eV": 1.37}, "film": {"formula": "Zr3GeO8", "space_group": "I-42m", "lattice_lengths_A": [5.009, 5.009, 10.454], "face": "(001)", "cells_in_the_ending": 1, "outer_planes_before_relaxing": "O₂, ZrGe at 0.9 Å, O₂ at 1.9 Å, O₂ at 2.6 Å", "on_the_relaxed_bare_face": "each element's outermost atom lies at a depth of 0.0 Å for O, 0.7 Å for Ge and 0.9 Å for Zr", "note": "The lattice lengths are the unstrained crystal's, and the bare levels the strained film's.", "hse06_gap_eV": 5.72, "r2scan_rvv10_gap_without_spin_orbit_coupling_eV": 4.58, "spin_orbit_coupling_included": true, "bare_ionisation_energy_eV": 8.65, "bare_electron_affinity_eV": 2.94}, "fit": "1 cell of Zr₃GeO₈(001) on 4 of C(100), with [010] along [011], in 25.3 Å² and 120 atoms; the film is strained by +0.5% and +0.5% in the plane and −0.1% along its normal", "values": {"valence_offset_eV": -2.88, "conduction_offset_eV": -2.47, "work_of_separation_J_per_m2": 3.05, "shortest_distance_across_A": 1.39, "interface_dipole_eV": -0.9, "alignment": "staggered (type II), with the lower conduction edge in Zr₃GeO₈ and the higher valence edge in C"}, "standard_errors": {}, "definitions": {"valence_offset_eV": "The film's valence edge less the substrate's.", "conduction_offset_eV": "The film's conduction edge less the substrate's.", "work_of_separation_J_per_m2": "The energy to part the interface into two relaxed slabs, with the film still strained.", "shortest_distance_across_A": "The shortest distance between an atom of the substrate and one of the film.", "interface_dipole_eV": "How far joining raises the film's levels against the substrate's, from where a common vacuum level puts them."}, "search": ["the learned potential PET-MAD, with D3's dispersion, relaxed 32 placings of 2 pairs of endings, and has a work of separation of 2.74 J/m² for this one", "C ends, before relaxing and in one cell of its face, in C, C at 0.9 Å, C at 1.8 Å, C at 2.7 Å", "Zr₃GeO₈ ends, before relaxing and in one cell of its face, in O₂, ZrGe at 0.9 Å, O₂ at 1.9 Å, O₂ at 2.6 Å", "the far face of C, away from the interface, is capped with hydrogen, which the count of atoms includes"], "other_endings": ["in the same DFT with Zr₃GeO₈ ending in O₂, Zr₂ at 1.0 Å, O₂ at 1.9 Å, O₂ at 2.6 Å, which ranks 0.26 J/m² behind: valence offset −3.70 eV, conduction offset −3.29 eV, dipole −1.56 eV and work of separation 2.80 J/m², with a bare ionisation energy of 8.81 eV for Zr₃GeO₈ and O–C nearest across (its joined cell's furthest atom, of O, moved 0.91 Å; less sure, for states deep in a bare slab's gap)"], "bonding": "shortest distance across 1.39 Å (O–C, the film's atom first); contacts within 1.17 times their covalent radii and 0.7 Å of both atoms' shortest: O–C 7.9 per nm² at 1.39–1.44 Å, Ge–C 3.9 per nm² at 2.02 Å, Zr–C 3.9 per nm² at 2.33 Å", "structure": {"cell_A": [[5.033, 0.0, 0.0], [0.0, 5.033, 0.0], [0.0, 0.0, 50.4]], "symbols": "C C C C C C C C C C C C C C C C H H C C C C C C C C C C C C C C C C H H C C C C C C C C C C C C C C C C H H C C C C C C C C C C C C C C C C H H O O Zr Zr O O O O Zr Ge O O O O Zr Zr O O O O Zr Ge O O O O Zr Zr O O O O Zr Ge O O O O Zr Zr O O O O Zr Ge O O", "substrate_atoms": 72, "positions_from_the_learned_potential_A": [[0.15, 1.26, 8.48], [5.03, 0.0, 9.32], [1.26, 0.0, 10.21], [1.26, 1.26, 11.1], [5.03, 1.26, 11.99], [0.0, 0.0, 12.87], [1.26, 0.0, 13.76], [1.26, 1.26, 14.65], [0.0, 1.26, 15.54], [0.0, 0.0, 16.43], [1.26, 0.0, 17.32], [1.25, 1.26, 18.21], [5.02, 1.26, 19.15], [5.02, 0.0, 20.07], [1.33, 0.01, 20.89], [1.7, 1.27, 21.73], [4.79, 1.26, 7.46], [1.15, 1.26, 8.23], [0.15, 3.78, 8.48], [5.03, 2.52, 9.32], [1.26, 2.52, 10.21], [1.26, 3.77, 11.1], [5.03, 3.77, 11.99], [0.0, 2.52, 12.87], [1.26, 2.52, 13.76], [1.26, 3.77, 14.65], [0.0, 3.77, 15.54], [0.0, 2.52, 16.43], [1.26, 2.52, 17.32], [1.25, 3.77, 18.21], [0.0, 3.77, 19.15], [0.0, 2.52, 20.07], [1.37, 2.5, 20.85], [1.64, 3.76, 21.66], [4.79, 3.78, 7.46], [1.15, 3.77, 8.23], [2.66, 1.26, 8.48], [2.51, 0.0, 9.32], [3.77, 0.0, 10.21], [3.78, 1.26, 11.1], [2.52, 1.26, 11.99], [2.52, 0.0, 12.87], [3.77, 0.0, 13.76], [3.77, 1.26, 14.65], [2.52, 1.26, 15.54], [2.52, 0.0, 16.43], [3.77, 0.0, 17.32], [3.78, 1.26, 18.2], [2.52, 1.26, 19.05], [2.5, 5.03, 19.89], [3.66, 5.02, 20.86], [3.34, 1.24, 21.67], [2.27, 1.26, 7.46], [3.67, 1.26, 8.23], [2.66, 3.78, 8.48], [2.51, 2.52, 9.32], [3.77, 2.52, 10.21], [3.78, 3.77, 11.1], [2.52, 3.77, 11.99], [2.52, 2.52, 12.87], [3.77, 2.52, 13.76], [3.77, 3.77, 14.65], [2.52, 3.77, 15.54], [2.52, 2.52, 16.43], [3.77, 2.52, 17.32], [3.78, 3.78, 18.21], [2.52, 3.77, 19.04], [2.53, 2.52, 19.9], [3.7, 2.53, 20.93], [3.27, 3.81, 21.74], [2.27, 3.78, 7.46], [3.67, 3.77, 8.23], [4.83, 3.04, 42.94], [2.15, 0.69, 42.94], [0.97, 4.38, 41.98], [3.49, 1.87, 41.99], [2.48, 3.37, 41.1], [4.49, 0.36, 41.1], [4.93, 2.95, 40.27], [2.05, 0.78, 40.27], [3.49, 4.38, 39.39], [0.97, 1.86, 39.36], [4.92, 0.79, 38.45], [2.06, 2.94, 38.45], [2.5, 0.33, 37.71], [4.48, 3.4, 37.71], [3.49, 1.86, 36.76], [0.97, 4.38, 36.76], [5.02, 0.87, 35.82], [1.95, 2.85, 35.82], [2.43, 0.43, 35.09], [4.54, 3.29, 35.09], [0.97, 1.86, 34.15], [3.49, 4.38, 34.16], [2.41, 3.32, 33.22], [4.57, 0.4, 33.22], [5.02, 2.84, 32.49], [1.96, 0.88, 32.49], [0.97, 4.38, 31.55], [3.49, 1.86, 31.55], [2.5, 3.39, 30.6], [4.47, 0.33, 30.6], [4.95, 2.94, 29.87], [2.03, 0.78, 29.87], [3.49, 4.38, 28.93], [0.97, 1.86, 28.94], [4.94, 0.81, 27.96], [2.06, 2.92, 27.99], [2.5, 0.31, 27.25], [4.49, 3.39, 27.29], [3.47, 1.9, 26.37], [0.97, 4.37, 26.33], [4.83, 0.72, 25.32], [1.86, 2.74, 25.41], [2.26, 0.26, 24.58], [4.37, 3.23, 24.69], [0.87, 1.79, 23.85], [3.53, 4.41, 23.66], [1.01, 3.66, 22.88], [4.03, 1.11, 22.92]], "relaxed_positions_A": [[0.15, 1.26, 8.48], [5.03, 0.0, 9.32], [1.26, 0.0, 10.21], [1.26, 1.26, 11.1], [5.03, 1.26, 11.99], [0.0, 0.0, 12.87], [1.26, 0.0, 13.76], [1.26, 1.26, 14.65], [0.0, 1.26, 15.54], [0.0, 0.0, 16.43], [1.26, 0.0, 17.32], [1.25, 1.26, 18.21], [5.02, 1.26, 19.15], [5.02, 0.0, 20.08], [1.33, 0.01, 20.9], [1.7, 1.27, 21.76], [4.79, 1.26, 7.46], [1.15, 1.26, 8.23], [0.15, 3.78, 8.48], [5.03, 2.52, 9.32], [1.26, 2.52, 10.21], [1.26, 3.77, 11.1], [5.03, 3.77, 11.99], [0.0, 2.52, 12.87], [1.26, 2.52, 13.76], [1.26, 3.77, 14.65], [0.0, 3.77, 15.54], [0.0, 2.52, 16.43], [1.26, 2.52, 17.32], [1.25, 3.77, 18.21], [0.01, 3.78, 19.15], [0.01, 2.52, 20.08], [1.36, 2.5, 20.86], [1.64, 3.76, 21.67], [4.79, 3.78, 7.46], [1.15, 3.77, 8.23], [2.66, 1.26, 8.48], [2.51, 0.0, 9.32], [3.77, 0.0, 10.21], [3.78, 1.26, 11.1], [2.52, 1.26, 11.99], [2.52, 0.0, 12.87], [3.77, 0.0, 13.76], [3.77, 1.26, 14.65], [2.52, 1.26, 15.54], [2.52, 0.0, 16.43], [3.77, 0.0, 17.32], [3.78, 1.26, 18.21], [2.52, 1.26, 19.06], [2.5, 5.03, 19.9], [3.66, 5.03, 20.87], [3.34, 1.24, 21.69], [2.27, 1.26, 7.46], [3.67, 1.26, 8.23], [2.66, 3.78, 8.48], [2.51, 2.52, 9.32], [3.77, 2.52, 10.21], [3.78, 3.77, 11.1], [2.52, 3.77, 11.99], [2.52, 2.52, 12.87], [3.77, 2.52, 13.76], [3.77, 3.77, 14.65], [2.52, 3.77, 15.54], [2.52, 2.52, 16.43], [3.77, 2.52, 17.32], [3.79, 3.78, 18.21], [2.52, 3.77, 19.05], [2.53, 2.52, 19.91], [3.71, 2.53, 20.94], [3.27, 3.8, 21.75], [2.27, 3.78, 7.46], [3.67, 3.77, 8.23], [4.83, 3.03, 42.96], [2.15, 0.68, 42.96], [0.97, 4.37, 42.01], [3.49, 1.85, 42.01], [2.48, 3.36, 41.12], [4.49, 0.35, 41.12], [4.93, 2.93, 40.3], [2.04, 0.77, 40.3], [3.49, 4.37, 39.41], [0.97, 1.85, 39.39], [4.92, 0.77, 38.48], [2.05, 2.93, 38.48], [2.5, 0.32, 37.74], [4.47, 3.38, 37.74], [3.49, 1.85, 36.79], [0.97, 4.37, 36.79], [5.02, 0.86, 35.84], [1.95, 2.83, 35.84], [2.43, 0.41, 35.12], [4.54, 3.28, 35.12], [0.97, 1.85, 34.18], [3.49, 4.37, 34.18], [2.4, 3.31, 33.24], [4.57, 0.39, 33.24], [5.02, 2.83, 32.52], [1.96, 0.87, 32.52], [0.97, 4.37, 31.57], [3.49, 1.85, 31.57], [2.5, 3.38, 30.62], [4.46, 0.32, 30.62], [4.94, 2.93, 29.9], [2.02, 0.77, 29.9], [3.49, 4.37, 28.96], [0.97, 1.85, 28.96], [4.93, 0.79, 28.02], [2.06, 2.9, 28.04], [2.49, 0.3, 27.29], [4.49, 3.37, 27.33], [3.46, 1.89, 26.39], [0.96, 4.36, 26.34], [4.84, 0.73, 25.38], [1.85, 2.73, 25.47], [2.26, 0.24, 24.63], [4.38, 3.25, 24.74], [0.86, 1.79, 23.86], [3.51, 4.39, 23.66], [1.03, 3.64, 22.91], [4.02, 1.1, 22.96]], "largest_force_eV_per_A": 0.199}, "notes_on_the_results": {"warnings": ["Alone, the slab of C has states deep in its gap, as a face that isn't fully reconstructed does. Its bare levels, the dipole and the work may therefore be far from a real surface's, and so may the line-up where the crystals hardly bond.", "The joined cell has rearranged, moving an atom of O in Zr₃GeO₈ by 1.4 Å, and another search could end elsewhere.", "The crystals have begun to react or mix, and the values include that. These atoms have lost at least half of their shortest bonds to their own crystal, and are bonded to the other: 1 O of Zr₃GeO₈ (from Ge to C)."]}, "run_times": ["structure search with the learned potential PET-MAD and D3 (120 atoms): 468 s on 16 vCPUs (AMD EPYC).", "r²SCAN+rVV10 potentials and edges of a bulk crystal in our DFT code, 2 runs (2 to 12 atoms): 7 to 9 s each on 16 vCPUs (AMD EPYC, Intel Xeon).", "HSE06 band edges of a bulk crystal in our DFT code, 2 runs (2 to 12 atoms): 4 to 13 s each on 16 vCPUs (AMD EPYC).", "r²SCAN+rVV10 relaxation of a slab in our DFT code, 8 runs (48 to 120 atoms): 31 to 506 s each on 16 vCPUs (AMD EPYC, Intel Xeon).", "r²SCAN+rVV10 single point of a slab in our DFT code, 5 runs (48 to 120 atoms): 13 to 41 s each on 16 vCPUs (AMD EPYC)."]}